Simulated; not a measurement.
{"formula": "Y2(SO4)3", "space_group": "C2/c", "property": "orbital make-up of the electronic states", "method": {"name": "r²SCAN, with Löwdin's projections of the states", "program": "our DFT code", "known_error": "In our tests on 61 crystals, our DFT code and VASP agreed within 0.05 eV on a centre and 1 point on a share nine times in ten, but another choice of orbitals often changes a share by 10 to 60% of itself, and typically moves a centre by 0.1 eV, or by 0.3 for an early metal's d and 0.7 for a metal's p."}, "notes": ["Our DFT code projects the states on free atoms' orbitals, made orthogonal by Löwdin's method, and our own script averages over energy, so counts and shares are approximate.", "A shell's centre is the mean energy of the middle 80% of its filled states, over all its element's atoms, and its marks are the means around their 10% and 90% points. Its count includes its share of the bonds, so a formally empty shell has one too.", "What a shell has below the lowest energy that is counted, as in the 2s bands of N, O and F, is left out, so its count can be short.", "Energies are from the valence-band top, and states are counted down to −12 eV. A shell may have gaps between its marks, so its centre is a mean and needn't be a level. Weight in a distant band can pull a mark far out, and the centre too.", "The shares of the highest filled and the lowest empty state are means over any states that are degenerate with them. Those within 0.3 eV can differ, since a flatter band nearby can outweigh that state.", "The rest of the states lies in shells that aren't named, such as most elements' outer s, or in no orbital, as between the atoms. Most metals' empty p shells aren't projected on, so their neighbours' counts and shares take in part of that weight.", "The d shell of Y is wide enough to take in part of the neighbours' states, so its weight in the filled states can be too high.", "The remaining notes are on the crystal's structure and ground state.", "The gap in r²SCAN is typically 20 to 30% too narrow, by our tests."], "structure": {"cell": {"a": 21.26, "b": 6.555, "c": 6.863, "beta": 110.02}, "sites": [["Y", "8f", 0.1338, 0.153, 0.1144], ["S", "4e", 0, 0.1592, 0.25], ["S", "8f", 0.1814, 0.3107, 0.6666], ["O", "8f", 0.0376, 0.2866, 0.1516], ["O", "8f", 0.0488, 0.0257, 0.4016], ["O", "8f", 0.1458, 0.4964, 0.1062], ["O", "8f", 0.149, 0.1821, 0.7872], ["O", "8f", 0.1751, 0.1855, 0.481], ["O", "8f", 0.2488, 0.1547, 0.2079]], "relaxed_in": "r²SCAN", "starting_structure": "a guess, made by putting other elements into another crystal's structure, and relaxing or resizing it with learned potentials"}, "values": {"filled_shells": {"Y 4d": {"electrons_per_atom": 1.1, "centre_eV": -4.48, "lower_mark_eV": -8.2, "upper_mark_eV": -1.2}, "S 3p": {"electrons_per_atom": 1.2, "centre_eV": -6.41, "lower_mark_eV": -7.1, "upper_mark_eV": -3.9}, "O 2p": {"electrons_per_atom": 4.9, "centre_eV": -3.05, "lower_mark_eV": -7.1, "upper_mark_eV": -0.5}}, "shares_within_0.3_eV_of_the_valence_band_top_percent": {"O 2p": 98, "Y 4d": 1, "the rest": 1}, "shares_within_0.3_eV_of_the_conduction_band_bottom_percent": {"Y 4d": 82, "S 3p": 6, "O 2p": 5, "the rest": 7}, "shares_of_the_highest_filled_state_percent": {"O 2p": 98, "Y 4d": 1, "the rest": 1}, "shares_of_the_lowest_empty_state_percent": {"Y 4d": 82, "S 3p": 6, "O 2p": 4, "the rest": 8}}, "ground_state": {"method": "r²SCAN", "program": "our DFT code", "energy_above_hull_meV_per_atom": 0, "magnetic_order": "none"}, "run_times": {"this_property": ["Our DFT code, r²SCAN single point with density of states (34 atoms, 4×4×4 k-mesh, 9×9×9 k-mesh for the density of states): 2.0 min on 16 vCPUs (Intel Xeon)."]}}